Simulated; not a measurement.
{"series": "added HX (5.5 per nm², or 3 for each (1×1) cell of the unreconstructed face), on bare monoclinic WO₃(001)", "what_changes": "the halogen X", "about": "These values are gathered from the members' own records, and the series may have further members that aren't given here. A pair of members is compared in the methods that have both. The methods disagree on it if two put it in opposite orders, each by more than any stated margin, and it's otherwise too close to tell if one is within that margin. Signs are counted likewise. A percentage is null where the mean size is within the margin. Agreement between methods doesn't show that they're right.", "quantities": [{"quantity": "the mean energy of HX(g) → HX(surface, split or whole), in eV", "methods_and_checks": ["r²SCAN+rVV10, on the lowest structures that a search on learned potentials and DFT's relaxations found. A mean or a change counts from the starting surface. RPBE, rev-vdW-DF2 and HSE06 are single points on the r²SCAN+rVV10 structures and lattice, and of those only rev-vdW-DF2 has dispersion. The cell keeps the untreated lattice, so a modified layer can be strained. Energies have no zero-point, thermal or spin–orbit terms, and none is a barrier. These values haven't been checked against measurements."], "members": [{"member": "F", "note": "The added atoms lie on the surface, and break none of its back bonds. Still whole: 0 of the 6 HF. Formed, and still on the surface: 2 H₃O⁺.", "r²SCAN+rVV10": -1.05, "RPBE": -0.28, "rev-vdW-DF2": -0.86, "HSE06": -0.67}, {"member": "Cl", "note": "The added atoms lie on the surface, and break none of its back bonds. Still whole: 0 of the 6 HCl. Formed, and still on the surface: 2 H₃O⁺.", "r²SCAN+rVV10": -0.85, "RPBE": -0.03, "rev-vdW-DF2": -0.72, "HSE06": -0.46}, {"member": "Br", "note": "The added atoms lie on the surface, and break none of its back bonds. Still whole: 0 of the 6 HBr. Formed, and still on the surface: 2 H₃O⁺.", "r²SCAN+rVV10": -0.9, "RPBE": -0.04, "rev-vdW-DF2": -0.77, "HSE06": -0.48}], "agreement": {"margin": 0.03, "all methods": {"on_each_member's_sign": {"agree": 2, "disagree": 0, "too_close_to_tell": 1}, "on_each_pair's_order": {"agree": 2, "disagree": 0, "too_close_to_tell": 1}}, "RPBE against r²SCAN+rVV10": {"on_each_member's_sign": {"agree": 2, "disagree": 0, "too_close_to_tell": 1}, "on_each_pair's_order": {"agree": 2, "disagree": 0, "too_close_to_tell": 1}, "mean_difference": 0.817, "mean_absolute_difference_as_percent_of_the_mean_size": 87.5, "mean_absolute_difference_in_changes_between_members_as_percent_of_their_mean_size": 45.0}, "rev-vdW-DF2 against r²SCAN+rVV10": {"on_each_member's_sign": {"agree": 3, "disagree": 0}, "on_each_pair's_order": {"agree": 3, "disagree": 0}, "mean_difference": 0.15, "mean_absolute_difference_as_percent_of_the_mean_size": 16.1, "mean_absolute_difference_in_changes_between_members_as_percent_of_their_mean_size": 30.0}, "HSE06 against r²SCAN+rVV10": {"on_each_member's_sign": {"agree": 3, "disagree": 0}, "on_each_pair's_order": {"agree": 2, "disagree": 0, "too_close_to_tell": 1}, "mean_difference": 0.397, "mean_absolute_difference_as_percent_of_the_mean_size": 42.5, "mean_absolute_difference_in_changes_between_members_as_percent_of_their_mean_size": 20.0}}}, {"quantity": "the rise of the vacuum level over the slab's inside, in eV", "methods_and_checks": ["r²SCAN+rVV10, on the lowest structures that a search on learned potentials and DFT's relaxations found. A mean or a change counts from the starting surface. RPBE, rev-vdW-DF2 and HSE06 are single points on the r²SCAN+rVV10 structures and lattice, and of those only rev-vdW-DF2 has dispersion. The cell keeps the untreated lattice, so a modified layer can be strained. Energies have no zero-point, thermal or spin–orbit terms, and none is a barrier. These values haven't been checked against measurements."], "members": [{"member": "F", "r²SCAN+rVV10": 0.01, "RPBE": -0.01, "rev-vdW-DF2": -0.01, "HSE06": 0.05}, {"member": "Cl", "r²SCAN+rVV10": -0.09, "RPBE": -0.08, "rev-vdW-DF2": -0.15, "HSE06": -0.08}, {"member": "Br", "r²SCAN+rVV10": -0.19, "RPBE": -0.22, "rev-vdW-DF2": -0.31, "HSE06": -0.17}], "agreement": {"margin": 0.03, "all methods": {"on_each_member's_sign": {"agree": 2, "disagree": 0, "too_close_to_tell": 1}, "on_each_pair's_order": {"agree": 3, "disagree": 0}}, "RPBE against r²SCAN+rVV10": {"on_each_member's_sign": {"agree": 2, "disagree": 0, "too_close_to_tell": 1}, "on_each_pair's_order": {"agree": 3, "disagree": 0}, "mean_difference": -0.0133, "mean_absolute_difference_as_percent_of_the_mean_size": 20.7, "mean_absolute_difference_in_changes_between_members_as_percent_of_their_mean_size": 20.0}, "rev-vdW-DF2 against r²SCAN+rVV10": {"on_each_member's_sign": {"agree": 2, "disagree": 0, "too_close_to_tell": 1}, "on_each_pair's_order": {"agree": 3, "disagree": 0}, "mean_difference": -0.0667, "mean_absolute_difference_as_percent_of_the_mean_size": 69.0, "mean_absolute_difference_in_changes_between_members_as_percent_of_their_mean_size": 50.0}, "HSE06 against r²SCAN+rVV10": {"on_each_member's_sign": {"agree": 2, "disagree": 0, "too_close_to_tell": 1}, "on_each_pair's_order": {"agree": 3, "disagree": 0}, "mean_difference": 0.0233, "mean_absolute_difference_as_percent_of_the_mean_size": 24.1, "mean_absolute_difference_in_changes_between_members_as_percent_of_their_mean_size": 15.0}}}, {"quantity": "the energy to take off WO₂X₂(g), in eV", "methods_and_checks": ["r²SCAN+rVV10. Each value is one local removal from the lowest structure that a search found, with ligands from within 5 Å. What stays behind was only relaxed, so a value is an upper bound, and can jump by several eV between members with the atom that was within reach and how well its hole heals. All the methods share those structures, so their agreement doesn't make such a jump a trend in etching. None has been checked against a measurement. RPBE, rev-vdW-DF2 and HSE06 are single points on the r²SCAN+rVV10 structures and lattice, and of those only rev-vdW-DF2 has dispersion. The cell keeps the untreated lattice, so a modified layer can be strained. Energies have no zero-point, thermal or spin–orbit terms, and none is a barrier."], "members": [{"member": "F", "note": "Bonds cut: 5 W–O and 1 W–F. It had 3 of its 4 ligands, and took 1 from other atoms.", "r²SCAN+rVV10": 4.68, "RPBE": 1.25, "rev-vdW-DF2": 3.84, "HSE06": 3.13}, {"member": "Cl", "note": "Bonds cut: 5 W–O and 1 W–Cl. It had 3 of its 4 ligands, and took 1 from other atoms.", "r²SCAN+rVV10": 4.21, "RPBE": 0.78, "rev-vdW-DF2": 3.57, "HSE06": 2.67}, {"member": "Br", "note": "Bonds cut: 5 W–O and 1 W–Br. It had 3 of its 4 ligands, and took 1 from other atoms. With the rest in its lowest known form it would be 4.25 eV in r²SCAN+rVV10.", "r²SCAN+rVV10": 4.52, "RPBE": 1.05, "rev-vdW-DF2": 3.97, "HSE06": 2.84}], "agreement": {"margin": 0.03, "all methods": {"on_each_member's_sign": {"agree": 3, "disagree": 0}, "on_each_pair's_order": {"agree": 2, "disagree": 1}}, "RPBE against r²SCAN+rVV10": {"on_each_member's_sign": {"agree": 3, "disagree": 0}, "on_each_pair's_order": {"agree": 3, "disagree": 0}, "mean_difference": -3.44, "mean_absolute_difference_as_percent_of_the_mean_size": 77.0, "mean_absolute_difference_in_changes_between_members_as_percent_of_their_mean_size": 8.5}, "rev-vdW-DF2 against r²SCAN+rVV10": {"on_each_member's_sign": {"agree": 3, "disagree": 0}, "on_each_pair's_order": {"agree": 2, "disagree": 1}, "mean_difference": -0.677, "mean_absolute_difference_as_percent_of_the_mean_size": 15.1, "mean_absolute_difference_in_changes_between_members_as_percent_of_their_mean_size": 61.7}, "HSE06 against r²SCAN+rVV10": {"on_each_member's_sign": {"agree": 3, "disagree": 0}, "on_each_pair's_order": {"agree": 3, "disagree": 0}, "mean_difference": -1.59, "mean_absolute_difference_as_percent_of_the_mean_size": 35.6, "mean_absolute_difference_in_changes_between_members_as_percent_of_their_mean_size": 29.8}}}, {"quantity": "the energy to take off H₂O(g), in eV", "methods_and_checks": ["r²SCAN+rVV10. Each value is one local removal from the lowest structure that a search found, with ligands from within 5 Å. What stays behind was only relaxed, so a value is an upper bound, and can jump by several eV between members with the atom that was within reach and how well its hole heals. All the methods share those structures, so their agreement doesn't make such a jump a trend in etching. None has been checked against a measurement. RPBE, rev-vdW-DF2 and HSE06 are single points on the r²SCAN+rVV10 structures and lattice, and of those only rev-vdW-DF2 has dispersion. The cell keeps the untreated lattice, so a modified layer can be strained. Energies have no zero-point, thermal or spin–orbit terms, and none is a barrier."], "members": [{"member": "F", "note": "Bonds cut: 1 O–H. It had 2 of its 2 ligands already.", "r²SCAN+rVV10": 1.16, "RPBE": 0.75, "rev-vdW-DF2": 1.09, "HSE06": 1.02}, {"member": "Cl", "note": "Bonds cut: 1 O–H. It had 2 of its 2 ligands already.", "r²SCAN+rVV10": 0.93, "RPBE": 0.61, "rev-vdW-DF2": 0.86, "HSE06": 0.81}, {"member": "Br", "note": "Bonds cut: 1 O–H. It had 2 of its 2 ligands already.", "r²SCAN+rVV10": 1.12, "RPBE": 0.68, "rev-vdW-DF2": 1.02, "HSE06": 0.93}], "agreement": {"margin": 0.03, "all methods": {"on_each_member's_sign": {"agree": 3, "disagree": 0}, "on_each_pair's_order": {"agree": 3, "disagree": 0}}, "RPBE against r²SCAN+rVV10": {"on_each_member's_sign": {"agree": 3, "disagree": 0}, "on_each_pair's_order": {"agree": 3, "disagree": 0}, "mean_difference": -0.39, "mean_absolute_difference_as_percent_of_the_mean_size": 36.4, "mean_absolute_difference_in_changes_between_members_as_percent_of_their_mean_size": 52.2}, "rev-vdW-DF2 against r²SCAN+rVV10": {"on_each_member's_sign": {"agree": 3, "disagree": 0}, "on_each_pair's_order": {"agree": 3, "disagree": 0}, "mean_difference": -0.08, "mean_absolute_difference_as_percent_of_the_mean_size": 7.5, "mean_absolute_difference_in_changes_between_members_as_percent_of_their_mean_size": 13.0}, "HSE06 against r²SCAN+rVV10": {"on_each_member's_sign": {"agree": 3, "disagree": 0}, "on_each_pair's_order": {"agree": 3, "disagree": 0}, "mean_difference": -0.15, "mean_absolute_difference_as_percent_of_the_mean_size": 14.0, "mean_absolute_difference_in_changes_between_members_as_percent_of_their_mean_size": 30.4}}}]}